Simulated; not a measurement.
{"material": "P-31m BaSb₂O₆(10-12) on Pm-3m SrMnO₃(100)", "family": "junctions of semiconductors and insulators", "design": {"substrate": "SrMnO3", "film": "BaSb2O6", "fit": 1}, "method": "One abrupt interface between two stoichiometric slabs in vacuum, at 0 K, with the film strained to the substrate. Indices are on the axes of each space group's standard setting. Each crystal was relaxed beforehand in r²SCAN+rVV10 in VASP. The learned potential PET-MAD ranked its faces and endings, and with D3 chose the arrangement, and but for magnetic metals and some other magnets set the film's thinning and inner displacements and each slab's far face, which DFT holds as they are. r²SCAN+rVV10 in our DFT code (PAW, 480 eV, dipole correction) relaxed up to 6 Å on each side of the interface, and the same atoms of each slab alone, for up to three pairs of endings. The values are those of the pair with the highest work of separation less the cost of its two cuts, which is the potential's less what the bare slabs gain in DFT. Band edges are those of the unstrained bulk crystals in HSE06, plus any spin–orbit shift from r²SCAN in VASP, lined up by the atoms' potentials in each slab's middle, and followed to the interface along any field there.", "check_against_measurements": {"summary": "The valence offsets were compared with published measurements on 103 pairs, whatever face was measured, and the conduction offsets on 40, many of them derived from measured gaps. They were 0.91 and 0.93 eV off (root mean square). Half of the valence offsets were within 0.38 eV, but 19 missed by over 1 eV, and the worst by 3.9 eV. Sorted afterwards, those with a face that is said to be made neutral by a partly filled plane, or with a warning of a field, did no better than predicting no change, and those with a gap of over 6 eV were about 1.2 eV off. The work and the dipole are unchecked. About a fifth of the library was added after this comparison: most of its magnets, ordered alloys and semimetals, every crystal of over 24 atoms, and those with Pr, Nd or a noble gas.", "properties": {"valence offset": {"bar": "missed, with a mean error in a change of 0.92 eV, against a bar of 0.35 and 1.76 for predicting no change", "least_change_taken_as_resolved": "0.95 eV"}, "conduction offset": {"bar": "missed, with a mean error in a change of 0.70 eV, against a bar of 0.35 and 1.42 for predicting no change", "least_change_taken_as_resolved": "0.95 eV"}}}, "known_limit": "Our DFT code often warns that a k-mesh, which is shifted off Γ, lacks the crystal's symmetry. For 107 bulk crystals with that warning, the HSE06 gaps were within 0.1 eV of VASP's. Its effect on the slabs is untested.", "warnings": ["HSE06 can miss a magnet's gap by over 1 eV. It makes those of iron(III)'s and chromium(III)'s oxides too wide, and those of manganese(II)'s compounds too narrow.", "Nothing tests how far the two crystals would react in time, or whether this interface could be grown. Other faces, endings or oxygen contents can give very different values."], "caution": "Some of these results are doubtful; see the notes after them.", "substrate": {"formula": "SrMnO3", "space_group": "Pm-3m", "lattice_lengths_A": [3.789, 3.789, 3.789], "face": "(100)", "cells_in_the_ending": 1, "outer_planes_before_relaxing": "Mn₂O₄, Sr₂O₂ at 1.9 Å", "on_the_relaxed_bare_face": "each element's outermost atom lies at a depth of 0.0 Å for O, 0.1 Å for Mn and 1.8 Å for Sr", "space_group_note": "The group is that without the spins. The cell was relaxed in a magnetic order of lower symmetry.", "hse06_gap_eV": 1.95, "r2scan_rvv10_gap_without_spin_orbit_coupling_eV": 0.97, "spin_orbit_coupling_included": false, "bare_ionisation_energy_eV": 7.95, "bare_electron_affinity_eV": 6.0}, "film": {"formula": "BaSb2O6", "space_group": "P-31m", "lattice_lengths_A": [5.313, 5.313, 5.758], "face": "(10-12)", "cells_in_the_ending": 1, "outer_planes_before_relaxing": "SbO, O at 0.4 Å, BaO₂ at 1.0 Å, SbO at 1.6 Å", "on_the_relaxed_bare_face": "each element's outermost atom lies at a depth of 0.0 Å for O, 0.8 Å for Sb and 1.3 Å for Ba", "note": "The lattice lengths are the unstrained crystal's, and the bare levels the strained film's.", "hse06_gap_eV": 4.87, "r2scan_rvv10_gap_without_spin_orbit_coupling_eV": 3.77, "spin_orbit_coupling_included": true, "bare_ionisation_energy_eV": 8.65, "bare_electron_affinity_eV": 3.79}, "fit": "1 cell of BaSb₂O₆(10-12) on 2 of SrMnO₃(100), with [1-210] along [011], in 57.4 Å² and 192 atoms; the film is strained by +0.8% and −1.3% in the plane and +0.5% along its normal", "values": {"valence_offset_eV": -1.44, "conduction_offset_eV": 1.47, "work_of_separation_J_per_m2": 1.77, "shortest_distance_across_A": 1.92, "interface_dipole_eV": -0.74, "alignment": "straddling (type I), with the lower conduction edge in SrMnO₃ and the higher valence edge in SrMnO₃"}, "standard_errors": {}, "definitions": {"valence_offset_eV": "The film's valence edge less the substrate's.", "conduction_offset_eV": "The film's conduction edge less the substrate's.", "work_of_separation_J_per_m2": "The energy to part the interface into two relaxed slabs, with the film still strained.", "shortest_distance_across_A": "The shortest distance between an atom of the substrate and one of the film.", "interface_dipole_eV": "How far joining raises the film's levels against the substrate's, from where a common vacuum level puts them."}, "search": ["the learned potential PET-MAD, with D3's dispersion, relaxed 32 placings of 2 pairs of endings, and has a work of separation of 1.75 J/m² for this one", "SrMnO₃ ends, before relaxing and in one cell of its face, in Mn₂O₄, Sr₂O₂ at 1.9 Å", "BaSb₂O₆ ends, before relaxing and in one cell of its face, in SbO, O at 0.4 Å, BaO₂ at 1.0 Å, SbO at 1.6 Å", "the potential has no spin, and was given Ge in place of Mn"], "other_endings": ["in the same DFT with SrMnO₃ ending in Sr₂O₂, Mn₂O₄ at 1.9 Å, which ranks 0.91 J/m² behind: valence offset −1.75 eV, conduction offset +1.16 eV, dipole +2.77 eV and work of separation 1.00 J/m², with a bare ionisation energy of 4.13 eV for SrMnO₃ and Sb–O nearest across (its joined cell's furthest atom, of O, moved 0.73 Å; less sure, for next to no gap in the joined cell and states deep in a bare slab's gap)"], "bonding": "shortest distance across 1.92 Å (O–Mn, the film's atom first); contacts within 1.17 times their covalent radii and 0.7 Å of both atoms' shortest: O–Mn 7.0 per nm² at 1.92–2.07 Å, Sb–O 3.5 per nm² at 1.95–2.07 Å, Ba–O 5.2 per nm² at 2.69–2.96 Å", "magnetism": ["bulk SrMnO₃ is antiferromagnetic, with 2.7 µB on Mn, which came lowest from 4 collinear starts in VASP's r²SCAN before it was relaxed, by 11 meV for each magnetic atom; longer and non-collinear orders weren't tried, and the real crystal's may differ", "in our DFT code's spheres, which differ from VASP's, its magnetic atoms nearest the interface have 2.4 µB on Mn, against 2.3 µB on Mn at the bare face; inside the slab they have 2.4 µB on Mn", "SrMnO₃'s cells are counted as magnetic ones, and its slab's moments needn't cancel", "SrMnO₃'s edges leave out spin–orbit coupling", "with spins started as in the bulk, the joined cell has 0.0 µB, and its parts 0.0"], "moments_of_the_structures_atoms_bohr_magnetons": [0.0, 0.02, -0.0, -0.02, 2.39, -0.0, 0.0, -2.39, 0.0, -0.0, 0.0, -0.01, -0.0, 0.01, 2.39, -0.0, 0.0, -2.39, 0.0, -0.0, 0.0, -0.0, -0.0, 0.0, 2.38, -0.0, 0.0, -2.38, 0.0, -0.0, -0.0, 0.0, -0.0, 0.0, 2.38, -0.0, 0.0, -2.38, 0.0, -0.0, 0.0, 0.01, 0.0, 0.01, 2.32, -0.01, 0.02, -2.38, 0.02, -0.0, -0.0, 0.03, -0.0, -0.06, 2.3, -0.04, -0.02, -2.27, -0.02, -0.03, 0.0, 0.02, 0.0, -0.02, 2.39, 0.0, 0.0, -2.39, 0.0, 0.0, -0.0, -0.01, -0.0, 0.01, 2.39, -0.0, -0.0, -2.39, -0.0, -0.0, -0.0, -0.0, 0.0, 0.0, 2.38, 0.0, 0.0, -2.38, 0.0, 0.0, -0.0, 0.0, 0.0, -0.0, 2.39, -0.0, -0.01, -2.39, -0.01, -0.0, 0.0, -0.01, 0.0, -0.01, 2.38, 0.03, 0.01, -2.29, 0.02, 0.03, -0.0, -0.08, -0.0, -0.01, 2.36, 0.0, -0.02, -2.3, -0.02, -0.02, 0.0, -0.0, 0.0, 0.0, -0.0, 0.0, 0.0, -0.0, 0.0, 0.0, -0.0, 0.0, -0.0, 0.0, 0.0, 0.0, -0.0, 0.0, 0.0, -0.0, 0.0, 0.0, 0.0, 0.0, 0.0, -0.0, 0.0, 0.0, -0.0, 0.0, 0.0, 0.0, 0.0, 0.0, -0.0, 0.0, 0.0, -0.0, 0.0, 0.0, 0.0, 0.0, -0.0, -0.0, 0.0, -0.0, -0.0, 0.0, 0.0, 0.0, 0.0, 0.0, -0.0, -0.0, 0.0, -0.0, -0.0, 0.01, 0.0, 0.0, 0.0, 0.0, -0.0, -0.0, 0.0, 0.01, 0.0, -0.0, 0.02, -0.0, -0.0, 0.01], "structure": {"cell_A": [[5.358, 0.0, 0.0], [0.0, 10.716, 0.0], [0.0, 0.0, 56.0]], "symbols": "Sr O Sr O Mn O O Mn O O Sr O Sr O Mn O O Mn O O Sr O Sr O Mn O O Mn O O Sr O Sr O Mn O O Mn O O Sr O Sr O Mn O O Mn O O Sr O Sr O Mn O O Mn O O Sr O Sr O Mn O O Mn O O Sr O Sr O Mn O O Mn O O Sr O Sr O Mn O O Mn O O Sr O Sr O Mn O O Mn O O Sr O Sr O Mn O O Mn O O Sr O Sr O Mn O O Mn O O O Sb O O Ba O O Sb O O Sb O O Ba O O Sb O O Sb O O Ba O O Sb O O Sb O O Ba O O Sb O O Sb O O Ba O O Sb O O Sb O O Ba O O Sb O O Sb O O Ba O O Sb O O Sb O O Ba O O Sb O", "substrate_atoms": 120, "positions_from_the_learned_potential_A": [[2.68, 0.0, 6.95], [0.0, 10.71, 6.81], [0.0, 2.68, 6.95], [2.68, 2.68, 6.81], [0.0, 10.72, 8.69], [1.34, 4.02, 8.72], [1.34, 1.34, 8.72], [2.68, 2.68, 8.69], [4.02, 1.34, 8.72], [4.02, 4.02, 8.72], [5.36, 2.68, 10.63], [2.68, 2.68, 10.61], [2.68, 0.0, 10.63], [5.36, 10.72, 10.61], [2.68, 2.68, 12.52], [4.02, 1.34, 12.52], [4.02, 4.02, 12.52], [0.0, 0.0, 12.52], [1.34, 4.02, 12.52], [1.34, 1.34, 12.52], [2.68, -0.0, 14.41], [0.0, 0.0, 14.41], [-0.0, 2.68, 14.41], [2.68, 2.68, 14.41], [0.0, 0.0, 16.31], [1.34, 4.02, 16.31], [1.34, 1.34, 16.31], [2.68, 2.68, 16.31], [4.02, 1.34, 16.31], [4.02, 4.02, 16.31], [-0.0, 2.68, 18.2], [2.68, 2.68, 18.2], [2.68, -0.0, 18.2], [0.0, 0.0, 18.2], [2.68, 2.68, 20.09], [4.02, 1.34, 20.09], [4.02, 4.02, 20.09], [0.0, 0.0, 20.09], [1.34, 4.02, 20.09], [1.34, 1.34, 20.09], [2.68, -0.0, 21.99], [0.0, 0.0, 21.99], [-0.0, 2.68, 21.99], [2.68, 2.68, 21.99], [5.35, 0.01, 23.85], [1.4, 4.0, 23.94], [1.3, 1.37, 24.04], [2.68, 2.68, 23.89], [3.98, 1.29, 24.0], [4.03, 3.94, 23.91], [5.33, 2.85, 25.86], [2.81, 2.67, 26.1], [2.65, 10.54, 25.93], [5.36, 10.6, 26.17], [2.51, 2.64, 27.91], [4.11, 1.61, 28.19], [4.05, 4.76, 28.01], [5.21, 0.23, 27.9], [1.26, 4.0, 27.63], [1.45, 1.19, 28.03], [2.68, 5.36, 6.95], [0.0, 5.36, 6.81], [0.0, 8.04, 6.95], [2.68, 8.04, 6.81], [0.0, 5.36, 8.69], [1.34, 9.37, 8.72], [1.34, 6.7, 8.72], [2.68, 8.04, 8.69], [4.02, 6.7, 8.72], [4.02, 9.38, 8.72], [5.36, 8.04, 10.63], [2.68, 8.04, 10.61], [2.68, 5.36, 10.63], [5.36, 5.36, 10.61], [2.68, 8.04, 12.52], [4.02, 6.7, 12.52], [4.02, 9.38, 12.52], [-0.0, 5.36, 12.52], [1.34, 9.38, 12.52], [1.34, 6.7, 12.52], [2.68, 5.36, 14.41], [-0.0, 5.36, 14.41], [-0.0, 8.04, 14.41], [2.68, 8.04, 14.41], [-0.0, 5.36, 16.31], [1.34, 9.38, 16.31], [1.34, 6.7, 16.31], [2.68, 8.04, 16.31], [4.02, 6.7, 16.31], [4.02, 9.38, 16.31], [-0.0, 8.04, 18.2], [2.68, 8.04, 18.2], [2.68, 5.36, 18.2], [-0.0, 5.36, 18.2], [2.68, 8.04, 20.09], [4.02, 6.7, 20.09], [4.02, 9.38, 20.09], [-0.0, 5.36, 20.09], [1.34, 9.38, 20.09], [1.34, 6.7, 20.09], [2.68, 5.36, 21.99], [-0.0, 5.36, 21.99], [-0.0, 8.04, 21.99], [2.68, 8.04, 21.99], [0.01, 5.38, 23.89], [1.33, 9.46, 23.93], [1.32, 6.73, 23.77], [2.68, 8.0, 23.91], [4.0, 6.68, 23.78], [4.06, 9.41, 23.91], [5.35, 7.96, 25.67], [2.66, 8.0, 25.7], [2.72, 5.45, 25.92], [5.36, 5.41, 25.67], [4.76, 8.38, 28.98], [5.32, 7.08, 27.94], [0.57, 9.78, 29.13], [0.38, 5.3, 28.53], [3.73, 9.58, 28.14], [1.92, 6.07, 29.07], [5.14, 0.93, 48.93], [0.27, 2.73, 48.39], [1.33, 4.03, 49.19], [2.03, 9.84, 48.13], [0.38, 6.26, 47.88], [4.29, 3.79, 47.62], [4.75, 8.89, 47.56], [0.42, 10.6, 47.29], [1.08, 1.79, 46.88], [2.48, 7.38, 46.6], [3.07, 9.32, 46.53], [4.13, 0.28, 46.23], [4.75, 6.01, 45.56], [3.17, 2.65, 45.52], [1.43, 10.05, 45.64], [2.04, 5.1, 45.02], [3.09, 6.79, 44.77], [3.71, 8.66, 44.72], [5.15, 3.62, 44.05], [0.42, 5.51, 43.93], [1.45, 7.19, 43.69], [2.06, 2.13, 43.13], [0.41, 9.57, 43.12], [4.13, 6.3, 43.11], [4.74, 1.24, 42.55], [0.42, 2.93, 42.3], [1.03, 4.82, 42.17], [2.47, 10.48, 41.61], [3.09, 1.65, 41.49], [4.13, 3.34, 41.24], [4.73, 9.0, 40.67], [3.09, 5.72, 40.67], [1.45, 2.45, 40.66], [2.06, 8.1, 40.09], [3.09, 9.79, 39.84], [3.71, 0.97, 39.72], [5.15, 6.63, 39.16], [0.41, 8.52, 39.03], [1.45, 10.21, 38.79], [2.06, 5.15, 38.22], [0.41, 1.87, 38.21], [4.13, 9.32, 38.21], [4.74, 4.25, 37.64], [0.42, 5.94, 37.39], [1.03, 7.84, 37.27], [2.47, 2.78, 36.71], [3.09, 4.67, 36.58], [4.13, 6.36, 36.33], [4.73, 1.3, 35.77], [3.09, 8.74, 35.76], [1.45, 5.46, 35.75], [2.05, 0.41, 35.21], [3.1, 2.09, 34.91], [3.71, 3.99, 34.79], [5.23, 9.6, 34.41], [0.4, 0.8, 34.14], [1.44, 2.48, 33.85], [1.95, 7.85, 33.49], [0.43, 4.83, 33.25], [4.14, 1.57, 33.28], [4.65, 7.17, 32.97], [0.38, 8.83, 32.67], [1.06, 10.7, 32.45], [2.76, 5.56, 31.7], [3.06, 7.55, 31.86], [4.02, 9.32, 31.76], [5.18, 4.87, 30.26], [2.65, 0.43, 30.46], [1.4, 8.28, 31.06], [2.64, 3.15, 29.72], [3.27, 4.99, 29.86], [3.96, 7.3, 30.11]], "relaxed_positions_A": [[2.68, 0.0, 6.95], [0.0, 10.71, 6.81], [0.0, 2.68, 6.95], [2.68, 2.68, 6.81], [0.0, 10.72, 8.69], [1.34, 4.02, 8.72], [1.34, 1.34, 8.72], [2.68, 2.68, 8.69], [4.02, 1.34, 8.72], [4.02, 4.02, 8.72], [5.36, 2.68, 10.63], [2.68, 2.68, 10.61], [2.68, 0.0, 10.63], [5.36, 10.72, 10.61], [2.68, 2.68, 12.52], [4.02, 1.34, 12.52], [4.02, 4.02, 12.52], [0.0, 0.0, 12.52], [1.34, 4.02, 12.52], [1.34, 1.34, 12.52], [2.68, 0.0, 14.41], [0.0, 0.0, 14.41], [0.0, 2.68, 14.41], [2.68, 2.68, 14.41], [0.0, 0.0, 16.31], [1.34, 4.02, 16.31], [1.34, 1.34, 16.31], [2.68, 2.68, 16.31], [4.02, 1.34, 16.31], [4.02, 4.02, 16.31], [0.0, 2.68, 18.2], [2.68, 2.68, 18.2], [2.68, 0.0, 18.2], [0.0, 0.0, 18.2], [2.68, 2.68, 20.09], [4.02, 1.34, 20.09], [4.02, 4.02, 20.09], [0.0, 0.0, 20.09], [1.34, 4.02, 20.09], [1.34, 1.34, 20.09], [2.68, 0.0, 21.99], [0.0, 0.0, 21.99], [0.0, 2.68, 21.99], [2.68, 2.68, 21.99], [5.35, 0.0, 23.82], [1.36, 4.02, 23.92], [1.29, 1.35, 23.91], [2.66, 2.66, 23.91], [3.98, 1.3, 23.88], [4.02, 4.0, 23.95], [5.28, 2.65, 25.71], [2.69, 2.52, 25.8], [2.65, 10.58, 25.91], [5.28, 10.66, 25.93], [2.59, 2.69, 27.68], [4.12, 1.55, 27.89], [3.74, 4.32, 27.55], [5.29, 0.15, 27.71], [1.08, 3.69, 27.51], [1.51, 1.14, 27.86], [2.68, 5.36, 6.95], [0.0, 5.36, 6.81], [0.0, 8.04, 6.95], [2.68, 8.04, 6.81], [0.0, 5.36, 8.69], [1.34, 9.37, 8.72], [1.34, 6.7, 8.72], [2.68, 8.04, 8.69], [4.02, 6.7, 8.72], [4.02, 9.38, 8.72], [5.36, 8.04, 10.63], [2.68, 8.04, 10.61], [2.68, 5.36, 10.63], [5.36, 5.36, 10.61], [2.68, 8.04, 12.52], [4.02, 6.7, 12.52], [4.02, 9.38, 12.52], [0.0, 5.36, 12.52], [1.34, 9.38, 12.52], [1.34, 6.7, 12.52], [2.68, 5.36, 14.41], [0.0, 5.36, 14.41], [0.0, 8.04, 14.41], [2.68, 8.04, 14.41], [0.0, 5.36, 16.31], [1.34, 9.38, 16.31], [1.34, 6.7, 16.31], [2.68, 8.04, 16.31], [4.02, 6.7, 16.31], [4.02, 9.38, 16.31], [0.0, 8.04, 18.2], [2.68, 8.04, 18.2], [2.68, 5.36, 18.2], [0.0, 5.36, 18.2], [2.68, 8.04, 20.09], [4.02, 6.7, 20.09], [4.02, 9.38, 20.09], [0.0, 5.36, 20.09], [1.34, 9.38, 20.09], [1.34, 6.7, 20.09], [2.68, 5.36, 21.99], [0.0, 5.36, 21.99], [0.0, 8.04, 21.99], [2.68, 8.04, 21.99], [0.02, 5.36, 23.91], [1.35, 9.44, 23.9], [1.33, 6.71, 23.83], [2.69, 8.05, 23.91], [4.03, 6.69, 23.88], [4.06, 9.38, 23.89], [5.41, 8.05, 25.66], [2.67, 8.05, 25.69], [2.68, 5.51, 25.73], [5.46, 5.44, 25.82], [4.94, 8.27, 28.83], [4.76, 6.95, 27.69], [0.88, 9.31, 28.12], [0.16, 5.18, 27.8], [3.93, 9.66, 28.24], [1.72, 6.01, 28.25], [4.76, 0.86, 48.33], [-0.11, 2.66, 47.79], [0.95, 3.96, 48.58], [1.65, 9.77, 47.53], [-0.0, 6.19, 47.28], [3.92, 3.72, 47.02], [4.37, 8.82, 46.96], [0.04, 10.53, 46.69], [0.7, 1.72, 46.28], [2.1, 7.31, 45.99], [2.7, 9.25, 45.92], [3.75, 0.21, 45.63], [4.38, 5.95, 44.96], [2.79, 2.58, 44.92], [1.05, 9.98, 45.03], [1.67, 5.03, 44.42], [2.71, 6.72, 44.17], [3.33, 8.59, 44.12], [4.78, 3.55, 43.45], [0.04, 5.44, 43.32], [1.07, 7.12, 43.09], [1.68, 2.06, 42.52], [0.03, 9.5, 42.52], [3.75, 6.23, 42.51], [4.36, 1.17, 41.94], [0.04, 2.86, 41.69], [0.65, 4.75, 41.57], [2.09, 10.41, 41.01], [2.71, 1.59, 40.88], [3.75, 3.27, 40.64], [4.36, 8.93, 40.07], [2.71, 5.65, 40.06], [1.07, 2.38, 40.06], [1.68, 8.03, 39.49], [2.72, 9.72, 39.24], [3.33, 0.9, 39.12], [4.77, 6.56, 38.56], [0.03, 8.45, 38.43], [1.07, 10.14, 38.18], [1.68, 5.08, 37.62], [0.03, 1.8, 37.61], [3.75, 9.25, 37.6], [4.36, 4.18, 37.04], [0.04, 5.87, 36.79], [0.65, 7.77, 36.67], [2.09, 2.71, 36.1], [2.71, 4.6, 35.98], [3.75, 6.29, 35.73], [4.36, 1.23, 35.17], [2.71, 8.67, 35.16], [1.07, 5.4, 35.15], [1.7, 0.36, 34.59], [2.73, 2.03, 34.33], [3.35, 3.91, 34.2], [4.86, 9.56, 33.92], [0.05, 0.73, 33.56], [1.09, 2.39, 33.22], [1.46, 7.78, 32.93], [0.06, 4.77, 32.58], [3.78, 1.51, 32.69], [4.14, 7.12, 32.56], [-0.13, 8.73, 32.19], [0.58, 10.57, 31.84], [2.33, 5.51, 31.18], [2.58, 7.47, 31.34], [3.51, 9.25, 31.34], [5.0, 4.99, 29.64], [2.65, 0.7, 30.25], [0.77, 8.08, 30.52], [2.58, 3.22, 29.53], [3.07, 5.12, 29.34], [3.5, 7.21, 29.68]], "largest_force_eV_per_A": 0.058}, "notes_on_the_results": {"warnings": ["Alone, the slab of SrMnO₃ has states deep in its gap, as a face that isn't fully reconstructed does. Its bare levels, the dipole and the work may therefore be far from a real surface's, and so may the line-up where the crystals hardly bond.", "The joined cell has rearranged, moving an atom of O in SrMnO₃ by 2.7 Å, and another search could end elsewhere.", "The crystals have begun to react or mix, and the values include that. These atoms have lost at least half of their shortest bonds to their own crystal, and are bonded to the other: 1 O of SrMnO₃ (from Mn to Sb)."]}, "run_times": ["structure search with the learned potential PET-MAD and D3 (192 atoms): 678 s on 16 vCPUs (Intel Xeon).", "r²SCAN+rVV10 potentials and edges of a bulk crystal in our DFT code, 2 runs (9 to 10 atoms): 5 to 9 s each on 16 vCPUs (AMD EPYC).", "HSE06 band edges of a bulk crystal in our DFT code, 2 runs (9 to 10 atoms): 8 to 10 s each on 16 vCPUs (AMD EPYC).", "r²SCAN+rVV10 relaxation of a slab in our DFT code, 5 runs (72 to 192 atoms): 114 to 3,823 s each on 16 vCPUs (AMD EPYC, Intel Xeon).", "r²SCAN+rVV10 single point of a slab in our DFT code, 5 runs (72 to 192 atoms): 52 to 1,247 s each on 16 vCPUs (AMD EPYC, Intel Xeon).", "r²SCAN+rVV10 relaxation of a slab in our DFT code, 2 runs (120 atoms): 1,740 to 2,661 s each on 16 vCPUs (AMD EPYC, Intel Xeon)."]}